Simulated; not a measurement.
{"series": "Adsorption of H2O2 on monoclinic ZrO₂(-111)", "what_changes": "how the surface is ended", "about": "These values are gathered from the members' own records, and the series may have further members that aren't given here. A pair of members is compared in the methods that have both. The methods disagree on it if two put it in opposite orders, each by more than any stated margin, and it's otherwise too close to tell if one is within that margin. Signs are counted likewise. A percentage is null where the mean size is within the margin. Agreement between methods doesn't show that they're right.", "quantities": [{"quantity": "adsorption energy, in eV", "methods_and_checks": ["Plane-wave PAW DFT, with one adsorbate in a periodic slab's cell. A learned potential proposed the poses, r²SCAN+rVV10 relaxed the best, and the other functionals took its lowest structure, which they relaxed again on metals and left as it was elsewhere, so another form may be lower in them. Each value is for the lowest structure found in which the adsorbate stays whole, counted from the clean slab and the free adsorbate, and is negative for binding. A member that reacted in every start, or in effect in its lowest structure, is missing. Reactions weren't searched for and no barrier was calculated, so a member with no remark on a lower product may be only metastable too. Members can also differ in their cell, as each one's coverage shows, and unlike surfaces in their slab's thickness and in how fully they're ended."], "members": [{"member": "bare monoclinic ZrO₂(-111)", "note": "0.8 per nm²; O bonded to the surface's Zr at 2.28 Å, hydrogen-bonded; the search also met a lower product of a reaction, at -2.20 eV in r²SCAN+rVV10", "r²SCAN+rVV10": -1.5, "rev-vdW-DF2": -1.33, "RPBE-D3": -1.12, "HSE06-D3": -1.41, "ωB97M-V": -1.41}, {"member": "fluorinated monoclinic ZrO₂(-111), with 18.0 F per nm²", "note": "0.8 per nm²; O bonded to the surface's Zr at 2.36 Å, hydrogen-bonded, with 1 Zr–F bond of the slab opened; counted from a metastable form of the clean slab; its class is unchecked against measurements", "r²SCAN+rVV10": -1.08, "rev-vdW-DF2": -0.9, "RPBE-D3": -0.62, "HSE06-D3": -0.98, "ωB97M-V": -1.04}, {"member": "hydroxylated monoclinic ZrO₂(-111), with 4.5 bridging OH per nm²", "note": "0.8 per nm²; O bonded to the surface's Zr at 2.28 Å, hydrogen-bonded, with 1 Zr–O bond of the slab opened; the search also met a lower product of a reaction, at -1.63 eV in r²SCAN+rVV10; its class is unchecked against measurements", "r²SCAN+rVV10": -1.42, "rev-vdW-DF2": -1.28, "RPBE-D3": -1.14, "HSE06-D3": -1.4, "ωB97M-V": -1.32}], "agreement": {"margin": 0.05, "all methods": {"on_each_member's_sign": {"agree": 3, "disagree": 0}, "on_each_pair's_order": {"agree": 2, "disagree": 0, "too_close_to_tell": 1}}, "rev-vdW-DF2 against r²SCAN+rVV10": {"on_each_member's_sign": {"agree": 3, "disagree": 0}, "on_each_pair's_order": {"agree": 2, "disagree": 0, "too_close_to_tell": 1}, "mean_difference": 0.163, "mean_absolute_difference_as_percent_of_the_mean_size": 12.2, "mean_absolute_difference_in_changes_between_members_as_percent_of_their_mean_size": 9.5}, "RPBE-D3 against r²SCAN+rVV10": {"on_each_member's_sign": {"agree": 3, "disagree": 0}, "on_each_pair's_order": {"agree": 2, "disagree": 0, "too_close_to_tell": 1}, "mean_difference": 0.373, "mean_absolute_difference_as_percent_of_the_mean_size": 28.0, "mean_absolute_difference_in_changes_between_members_as_percent_of_their_mean_size": 42.9}, "HSE06-D3 against r²SCAN+rVV10": {"on_each_member's_sign": {"agree": 3, "disagree": 0}, "on_each_pair's_order": {"agree": 2, "disagree": 0, "too_close_to_tell": 1}, "mean_difference": 0.07, "mean_absolute_difference_as_percent_of_the_mean_size": 5.3, "mean_absolute_difference_in_changes_between_members_as_percent_of_their_mean_size": 19.0}, "ωB97M-V against r²SCAN+rVV10": {"on_each_member's_sign": {"agree": 3, "disagree": 0}, "on_each_pair's_order": {"agree": 3, "disagree": 0}, "mean_difference": 0.0767, "mean_absolute_difference_as_percent_of_the_mean_size": 5.8, "mean_absolute_difference_in_changes_between_members_as_percent_of_their_mean_size": 14.3}}}]}